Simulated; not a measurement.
{"subject": "Diffusion of Mo along the Σ11 (113)[1-10] symmetric tilt boundary of Rh (fcc)", "series": ["Solutes and the host's own atoms diffusing along the Σ11 (113)[1-10] symmetric tilt boundary of Rh (fcc), in which the moving element changes", "Diffusion of Mo along grain boundaries of Rh (fcc), in which the boundary changes", "Diffusion of Mo along the Σ11 (113)[1-10] symmetric tilt boundary of metals, in which the host changes"], "method": "Plane-wave PAW r²SCAN, at a cutoff of 450 eV, with no spin–orbit coupling, zero-point energy, tunnelling or entropy. The periodic cell has 168 sites and one defect, 8.9 Å from its images. Its size is fixed, as are the atoms at its second boundary, 13.9 Å away. The perfect crystal's cell has 108 sites, and meshes that are about as dense. A learned potential proposed the defect's forms and the hops between them, some of several atoms at once, within about 4.5 Å of the boundary. An optimiser of ours then relaxed on r²SCAN's forces the forms that might be lowest, and the forms and saddles of the lowest routes, aiming at 0.03 eV/Å, on 5 k-points and with a Gaussian smearing of 0.25 eV. Those runs had no spin. It passed by those of the host's hops that the potential, corrected by the case's DFT results, put about 0.3 eV or more under their route's top. Hops in which atoms pass from site to site in a ring round the cell were left out. Each relaxed hop was traced from end to end, in steps that move no atom by more than about 1 Å, so a short one may have no points but its ends and its top. No frequencies were calculated. Each energy is a single point on 24 k-points, with a search for lower electronic states, extrapolated from a smearing of 0.15 eV. There the program solves a few k-points and interpolates to the rest, and the search's trials take a coarser mesh. The other methods are such single points on r²SCAN's deciding structures, on 24 k-points, scaled to their own volume of Rh: PBEsol (360 eV, lengths × 0.9943) and RPBE (360 eV, lengths × 1.0142). Lengths, charges and moments are r²SCAN's. A route is a chain of hops that carries Mo on without end, at least partly along the named direction, and its migration barrier is its highest point over that defect's lowest form. A guest and its vacancy or extra atom travel together, within about half the cell's width, so routes on which they part are left out. Each activation energy counts from the lowest state in its own cell, so where the boundary binds the mover it can have a higher one than the crystal and still carry more. An activation energy adds the cost of forming that defect from the lowest state of Mo in the same cell, with the host's atoms taken from or given to the perfect crystal.", "known_errors": "In random cases without a gap, a second search, twice as hard and on another potential, changed the easiest direction's value by 0.03 eV on average (2% of the mean value), and by over 0.1 eV in 4 of 32, and the other direction's by 0.02 eV on average (1% of the mean value), and by over 0.1 eV in 3 of 32. In tests, mostly of metals' grain boundaries, a new search in a cell of about twice the area changed the easiest direction's value by 0.15 eV on average (8% of the mean value), and by over 0.1 eV in 7 of 12, and the other direction's by 0.13 eV on average (6% of the mean value), and by over 0.1 eV in 3 of 11. One ordered boundary or interface at 0 K isn't a real one, which is more disordered and has many routes.", "lab_check": "This sort missed its lab check, of activation energies in metals. Differences between guests in one metal were off by 0.41 eV, or 148% of their measured size. Differences between metals' self-diffusion were off by 0.50 eV, or 54% of their measured size. Most guests' measurements are of the triple product, which includes segregation, and were compared with the route's top over the guest in the perfect crystal. The median of three of our higher-energy boundaries stood for a polycrystal. Each was taken in its easiest direction, though a real polycrystal needs the harder ones too.", "clean_boundary": {"method": "r²SCAN", "crystal": "fcc", "sigma": 11, "disorientation_deg": 50.48, "energy_J_m2": 0.515, "excess_volume_A": 0.12, "work_of_separation_J_m2": 4.86, "roomiest_hole_radius_A": 2.05, "roomiest_hole_radius_in_the_bulk_A": 1.9, "repeat_in_coincidence_cells": 1, "found_by": "A search of 3,020 trials on interatomic potentials, ranked by the learned PET-MAD, varied the grains' slide, the boundary's number of atoms and its repeat, at the crystal's composition. r²SCAN relaxed the lowest candidates, and this is the lowest of those that ended soundly, or the simplest that ties with it."}, "in_the_perfect_crystal": [{"defect": "Mo on a site", "searched": {"PET-MAD": {"starts": 5, "forms": 1}, "r²SCAN": {"forms": 1}}, "forms": [{"form": "A", "Mo": {"neighbours_A": {"Rh": [2.67, 2.67, 2.67, 2.67, 2.67, 2.67, 2.67, 2.67, 2.67, 2.67, 2.67, 2.67]}, "next_atom_beyond_those_A": 3.8, "Voronoi_volume_A3": 13.5, "from_the_nearest_Rh_site_A": 0.0, "Bader_charge_e": 1.08}, "over_the_lowest_form_eV": {"r²SCAN": 0.0}}], "lowest_form_over_the_lowest_state_of_Mo_here_eV": {"r²SCAN": 0.0, "PBEsol": 0.0, "RPBE": 0.0}}, {"defect": "Mo in place of Rh, with one Rh vacancy", "searched": {"PET-MAD": {"starts": 20, "forms": 6, "paths": 12}, "r²SCAN": {"forms": 3, "paths": 2}}, "forms": [{"form": "A", "Mo": {"neighbours_A": {"Rh": [2.65, 2.65, 2.65, 2.65, 2.67, 2.67, 2.68, 2.69, 2.69, 2.69, 2.69, 2.72]}, "next_atom_beyond_those_A": 3.77, "Voronoi_volume_A3": 13.5, "from_the_nearest_Rh_site_A": 0.04, "Bader_charge_e": 1.09}, "emptiest_Rh_site_before_it_was_emptied": {"neighbours_A": {"Rh": [2.69, 2.69, 2.69, 2.69, 2.69, 2.69, 2.69, 2.69, 2.69, 2.69, 2.69, 2.69]}, "next_atom_beyond_those_A": 3.8, "Voronoi_volume_A3": 13.7}, "nearest_atom_to_that_site_now_A": 2.64, "Mo_to_that_A": 5.33, "over_the_lowest_form_eV": {"r²SCAN": 0.0}}, {"form": "B", "Mo": {"neighbours_A": {"Rh": [2.67, 2.67, 2.67, 2.67, 2.67, 2.67, 2.67, 2.67, 2.67, 2.67, 2.67, 2.68]}, "next_atom_beyond_those_A": 3.8, "Voronoi_volume_A3": 13.5, "from_the_nearest_Rh_site_A": 0.0, "Bader_charge_e": 1.09}, "emptiest_Rh_site_before_it_was_emptied": {"neighbours_A": {"Rh": [2.69, 2.69, 2.69, 2.69, 2.69, 2.69, 2.69, 2.69, 2.69, 2.69, 2.69, 2.69]}, "next_atom_beyond_those_A": 3.8, "Voronoi_volume_A3": 13.7}, "nearest_atom_to_that_site_now_A": 2.63, "Mo_to_that_A": 7.11, "over_the_lowest_form_eV": {"r²SCAN": 0.04}}, {"form": "C", "Mo": {"neighbours_A": {"Rh": [2.62, 2.62, 2.62, 2.62, 2.67, 2.67, 2.68, 2.7, 2.7, 2.7, 2.7]}, "next_atom_beyond_those_A": 3.74, "Voronoi_volume_A3": 14.3, "from_the_nearest_Rh_site_A": 0.05, "Bader_charge_e": 1.08}, "emptiest_Rh_site_before_it_was_emptied": {"neighbours_A": {"Rh": [2.69, 2.69, 2.69, 2.69, 2.69, 2.69, 2.69, 2.69, 2.69, 2.69, 2.69, 2.69]}, "next_atom_beyond_those_A": 3.8, "Voronoi_volume_A3": 13.7}, "nearest_atom_to_that_site_now_A": 2.63, "Mo_to_that_A": 2.64, "over_the_lowest_form_eV": {"r²SCAN": 0.15}}], "lowest_form_over_the_lowest_state_of_Mo_here_eV": {"r²SCAN": 1.73, "PBEsol": 1.97, "RPBE": 1.63}, "main_hops": [{"hop": 1, "between_forms": ["C", "C"], "atoms_that_move_A": [["Mo", 2.59]], "Mo_at_the_top": {"neighbours_A": {"Rh": [2.42, 2.42, 2.42, 2.43, 2.91, 2.91, 2.93, 2.93]}, "next_atom_beyond_those_A": 3.53, "Voronoi_volume_A3": 16.9, "Bader_charge_e": 1.09}, "top_over_its_two_ends_eV": {"r²SCAN": [2.05, 2.05]}, "top_over_the_lowest_form_eV": {"r²SCAN": 2.2}}], "lowest_route_in_any_direction": {"hops_in_a_repeat": 4, "repeat_A": 2.69, "highest_hop": 1, "migration_barrier_eV": {"r²SCAN": 2.2, "PBEsol": 2.26, "RPBE": 2.06}}}, {"defect": "Mo as an interstitial, or on a site beside an interstitial Rh atom", "not_calculated": "The learned potential put this defect's forms, and any routes that it found, over 1 eV above another's."}], "at_the_boundary": [{"defect": "Mo on a site", "searched": {"PET-MAD": {"starts": 20, "forms": 4}, "r²SCAN": {"forms": 4}}, "forms": [{"form": "A", "Mo": {"height_A": 1.26, "neighbours_A": {"Rh": [2.49, 2.62, 2.62, 2.63, 2.63, 2.64, 2.68, 2.68, 2.73, 2.75, 2.75]}, "next_atom_beyond_those_A": 3.69, "Voronoi_volume_A3": 13.8, "from_the_nearest_Rh_site_A": 0.01, "Bader_charge_e": 1.08}, "over_the_lowest_form_eV": {"r²SCAN": 0.0}}, {"form": "B", "Mo": {"height_A": 2.3, "neighbours_A": {"Rh": [2.62, 2.62, 2.62, 2.67, 2.67, 2.68, 2.68, 2.7, 2.7, 2.71, 2.72, 2.72]}, "next_atom_beyond_those_A": 3.77, "Voronoi_volume_A3": 13.5, "from_the_nearest_Rh_site_A": 0.03, "Bader_charge_e": 1.08}, "over_the_lowest_form_eV": {"r²SCAN": 0.01}}, {"form": "C", "Mo": {"height_A": 3.49, "neighbours_A": {"Rh": [2.64, 2.64, 2.67, 2.67, 2.67, 2.67, 2.67, 2.67, 2.68, 2.68, 2.68, 2.68]}, "next_atom_beyond_those_A": 3.8, "Voronoi_volume_A3": 13.4, "from_the_nearest_Rh_site_A": 0.02, "Bader_charge_e": 1.08}, "over_the_lowest_form_eV": {"r²SCAN": 0.04}}], "lowest_form_over_the_lowest_state_of_Mo_here_eV": {"r²SCAN": 0.0, "PBEsol": 0.0, "RPBE": 0.0}}, {"defect": "Mo in place of Rh, with one Rh vacancy", "searched": {"PET-MAD": {"starts": 103, "forms": 71, "paths": 152}, "r²SCAN": {"forms": 16, "paths": 10}}, "forms": [{"form": "A", "Mo": {"height_A": 1.26, "neighbours_A": {"Rh": [2.49, 2.61, 2.61, 2.63, 2.64, 2.66, 2.69, 2.71, 2.72, 2.73, 2.77]}, "next_atom_beyond_those_A": 3.66, "Voronoi_volume_A3": 13.9, "from_the_nearest_Rh_site_A": 0.04, "Bader_charge_e": 1.09}, "emptiest_Rh_site_before_it_was_emptied": {"height_A": 1.27, "neighbours_A": {"Rh": [2.53, 2.65, 2.65, 2.65, 2.65, 2.66, 2.69, 2.69, 2.74, 2.74, 2.74]}, "next_atom_beyond_those_A": 3.69, "Voronoi_volume_A3": 14.1}, "nearest_atom_to_that_site_now_A": 2.4, "Mo_to_that_A": 5.34, "over_the_lowest_form_eV": {"r²SCAN": 0.0}}, {"form": "B", "Mo": {"height_A": 3.46, "neighbours_A": {"Rh": [2.62, 2.63, 2.65, 2.65, 2.66, 2.68, 2.68, 2.69, 2.69, 2.7, 2.7, 2.72]}, "next_atom_beyond_those_A": 3.77, "Voronoi_volume_A3": 13.5, "from_the_nearest_Rh_site_A": 0.05, "Bader_charge_e": 1.09}, "emptiest_Rh_site_before_it_was_emptied": {"height_A": 1.27, "neighbours_A": {"Rh": [2.53, 2.65, 2.65, 2.65, 2.65, 2.66, 2.69, 2.69, 2.74, 2.74, 2.74]}, "next_atom_beyond_those_A": 3.69, "Voronoi_volume_A3": 14.1}, "nearest_atom_to_that_site_now_A": 2.39, "Mo_to_that_A": 5.31, "over_the_lowest_form_eV": {"r²SCAN": 0.02}}, {"form": "C", "Mo": {"height_A": 1.24, "neighbours_A": {"Rh": [2.48, 2.61, 2.63, 2.63, 2.64, 2.64, 2.65, 2.68, 2.72, 2.73, 2.74]}, "next_atom_beyond_those_A": 3.68, "Voronoi_volume_A3": 13.7, "from_the_nearest_Rh_site_A": 0.02, "Bader_charge_e": 1.08}, "emptiest_Rh_site_before_it_was_emptied": {"height_A": 1.27, "neighbours_A": {"Rh": [2.53, 2.65, 2.65, 2.65, 2.65, 2.66, 2.69, 2.69, 2.74, 2.74, 2.74]}, "next_atom_beyond_those_A": 3.69, "Voronoi_volume_A3": 14.1}, "nearest_atom_to_that_site_now_A": 2.38, "Mo_to_that_A": 3.67, "over_the_lowest_form_eV": {"r²SCAN": 0.06}}, {"form": "D", "Mo": {"height_A": 1.27, "neighbours_A": {"Rh": [2.48, 2.57, 2.57, 2.63, 2.63, 2.64, 2.68, 2.72, 2.72, 2.78]}, "next_atom_beyond_those_A": 3.57, "Voronoi_volume_A3": 14.8, "from_the_nearest_Rh_site_A": 0.04, "Bader_charge_e": 1.08}, "emptiest_Rh_site_before_it_was_emptied": {"height_A": 1.27, "neighbours_A": {"Rh": [2.53, 2.65, 2.65, 2.65, 2.65, 2.66, 2.69, 2.69, 2.74, 2.74, 2.74]}, "next_atom_beyond_those_A": 3.69, "Voronoi_volume_A3": 14.1}, "nearest_atom_to_that_site_now_A": 2.39, "Mo_to_that_A": 2.65, "over_the_lowest_form_eV": {"r²SCAN": 0.11}}, {"form": "E", "Mo": {"height_A": 2.29, "neighbours_A": {"Rh": [2.57, 2.61, 2.65, 2.65, 2.67, 2.68, 2.69, 2.69, 2.7, 2.72, 2.72]}, "next_atom_beyond_those_A": 3.75, "Voronoi_volume_A3": 14.5, "from_the_nearest_Rh_site_A": 0.04, "Bader_charge_e": 1.06}, "emptiest_Rh_site_before_it_was_emptied": {"height_A": 1.27, "neighbours_A": {"Rh": [2.53, 2.65, 2.65, 2.65, 2.65, 2.66, 2.69, 2.69, 2.74, 2.74, 2.74]}, "next_atom_beyond_those_A": 3.69, "Voronoi_volume_A3": 14.1}, "nearest_atom_to_that_site_now_A": 2.4, "Mo_to_that_A": 2.61, "over_the_lowest_form_eV": {"r²SCAN": 0.19}}, {"form": "F", "Mo": {"height_A": 1.28, "neighbours_A": {"Rh": [2.5, 2.56, 2.59, 2.59, 2.63, 2.64, 2.69, 2.72, 2.77, 2.79]}, "next_atom_beyond_those_A": 3.66, "Voronoi_volume_A3": 14.8, "from_the_nearest_Rh_site_A": 0.08, "Bader_charge_e": 1.07}, "emptiest_Rh_site_before_it_was_emptied": {"height_A": 2.33, "neighbours_A": {"Rh": [2.65, 2.65, 2.66, 2.69, 2.69, 2.7, 2.7, 2.7, 2.71, 2.71, 2.72, 2.72]}, "next_atom_beyond_those_A": 3.78, "Voronoi_volume_A3": 13.8}, "nearest_atom_to_that_site_now_A": 2.56, "Mo_to_that_A": 2.57, "over_the_lowest_form_eV": {"r²SCAN": 0.38}}], "lowest_form_over_the_lowest_state_of_Mo_here_eV": {"r²SCAN": 1.47, "PBEsol": 1.68, "RPBE": 1.37}, "main_hops": [{"hop": 1, "between_forms": ["D", "D"], "atoms_that_move_A": [["Mo", 2.62]], "Mo_at_the_top": {"height_A": 0.99, "neighbours_A": {"Rh": [2.43, 2.46, 2.53, 2.54, 2.58, 2.62, 2.87, 3.0]}, "next_atom_beyond_those_A": 3.26, "Voronoi_volume_A3": 16.3, "Bader_charge_e": 1.09}, "top_over_its_two_ends_eV": {"r²SCAN": [0.91, 0.91]}, "top_over_the_lowest_form_eV": {"r²SCAN": 1.02}}, {"hop": 2, "between_forms": ["one that isn't listed", "one that isn't listed"], "atoms_that_move_A": [["Rh", 2.56]], "Rh_at_the_top": {"height_A": 1.6, "neighbours_A": {"Rh": [2.42, 2.44, 2.49, 2.56, 2.77, 2.84]}, "next_atom_beyond_those_A": 3.09, "Voronoi_volume_A3": 17.2, "Bader_charge_e": 0.04}, "top_over_the_lowest_form_eV": {"r²SCAN": 1.93}}, {"hop": 3, "between_forms": ["one that isn't listed", "one that isn't listed"], "atoms_that_move_A": [["Rh", 2.54]], "Rh_at_the_top": {"height_A": 1.68, "neighbours_A": {"Rh": [2.43, 2.45, 2.47, 2.53]}, "next_atom_beyond_those_A": 2.81, "Voronoi_volume_A3": 17.2, "Bader_charge_e": 0.06}, "top_over_the_lowest_form_eV": {"r²SCAN": 1.94}}, {"hop": 4, "between_forms": ["E", "F"], "atoms_that_move_A": [["Mo", 2.53]], "Mo_at_the_top": {"height_A": 1.55, "neighbours_A": {"Rh": [2.39, 2.41, 2.45, 2.55, 2.67, 2.7]}, "next_atom_beyond_those_A": 3.16, "Voronoi_volume_A3": 16.6, "Bader_charge_e": 1.08}, "top_over_its_two_ends_eV": {"r²SCAN": [1.77, 1.58]}, "top_over_the_lowest_form_eV": {"r²SCAN": 1.96}}, {"hop": 5, "between_forms": ["one that isn't listed", "one that isn't listed"], "atoms_that_move_A": [["Mo", 2.55]], "Mo_at_the_top": {"height_A": 1.68, "neighbours_A": {"Rh": [2.43, 2.43, 2.49, 2.49]}, "next_atom_beyond_those_A": 2.89, "Voronoi_volume_A3": 16.6, "Bader_charge_e": 1.06}, "top_over_the_lowest_form_eV": {"r²SCAN": 1.96}}], "lowest_route_along_[1-10]": {"hops_in_a_repeat": 5, "repeat_A": {"[1-10]": 2.69, "[33-2]": 0.0}, "highest_hop": 1, "migration_barrier_eV": {"r²SCAN": 1.02, "PBEsol": 1.04, "RPBE": 0.97}}, "lowest_route_along_[33-2]": {"hops_in_a_repeat": 9, "repeat_A": {"[1-10]": 1.34, "[33-2]": 4.46}, "highest_hop": 4, "migration_barrier_eV": {"r²SCAN": 1.96, "PBEsol": 2.04, "RPBE": 1.85}}}, {"defect": "Mo as an interstitial, or on a site beside an interstitial Rh atom", "not_calculated": "The learned potential put this defect's forms, and any routes that it found, over 1 eV above another's."}], "result": {"in the perfect crystal": {"carried_in_r²SCAN_by": "Mo in place of Rh, with one Rh vacancy", "activation_energy_eV": {"r²SCAN": 3.93, "PBEsol": 4.23, "RPBE": 3.68}}, "along [1-10]": {"carried_in_r²SCAN_by": "Mo in place of Rh, with one Rh vacancy", "activation_energy_eV": {"r²SCAN": 2.5, "PBEsol": 2.72, "RPBE": 2.34}}, "along [33-2]": {"carried_in_r²SCAN_by": "Mo in place of Rh, with one Rh vacancy", "activation_energy_eV": {"r²SCAN": 3.43, "PBEsol": 3.72, "RPBE": 3.22}}, "segregation_energy_eV_negative_if_bound": {"r²SCAN": -0.01, "PBEsol": -0.01, "RPBE": -0.01}, "easiest_top_over_the_lowest_state_in_the_perfect_crystal_eV": {"r²SCAN": 2.48, "PBEsol": 2.71, "RPBE": 2.34}, "easiest_direction_less_the_perfect_crystal_eV": {"r²SCAN": -1.44, "PBEsol": -1.51, "RPBE": -1.34}, "agreement": "The methods agree on the sign. In r²SCAN, PBEsol and RPBE the activation energy is lower along the boundary. They span 0.17 eV, or 11% of the largest.", "with_the_segregation_energy_counted": {"about": "That difference plus the segregation energy is the change in the activation energy of the flux of Mo, while it's dilute and in equilibrium with the perfect crystal. A strongly bound one soon fills its sites, and then gains less.", "easiest_direction_less_the_perfect_crystal_eV": {"r²SCAN": -1.45, "PBEsol": -1.52, "RPBE": -1.35}, "agreement": "The methods agree on the sign. In r²SCAN, PBEsol and RPBE that flux has a lower activation energy along the boundary. They span 0.17 eV, or 11% of the largest."}, "log10_rates": {"about": "The common logarithm of (kT/h) exp(−E/kT), per second, with that activation energy as E. The prefactor is assumed, and entropies and correlation are left out, so it may be off by a few powers of ten.", "at_100_C": {"easiest direction": {"r²SCAN": -20.9, "PBEsol": -23.8, "RPBE": -18.7, "spread": 5.1}, "perfect crystal": {"r²SCAN": -40.2, "PBEsol": -44.2, "RPBE": -36.8, "spread": 7.4}}, "at_400_C": {"easiest direction": {"r²SCAN": -5.6, "PBEsol": -7.2, "RPBE": -4.4, "spread": 2.8}, "perfect crystal": {"r²SCAN": -16.3, "PBEsol": -18.5, "RPBE": -14.4, "spread": 4.1}}}}, "structures": {"of": "Mo in place of Rh, with one Rh vacancy, at the boundary, relaxed in r²SCAN", "cell_A": [[9.4061, 4.4566, 0.0], [0.0, 8.9132, 0.0], [0.0, 0.0, 27.7499]], "boundary_at_z_A": 13.87, "symbols": "Rh Rh Rh Rh Rh Rh Rh Rh Rh Rh Rh Rh Rh Rh Rh Rh Rh Rh Rh Rh Rh Rh Rh Rh Rh Rh Rh Rh Rh Rh Rh Rh Rh Rh Rh Rh Rh Rh Rh Rh Rh Rh Rh Rh Rh Rh Rh Rh Rh Rh Rh Rh Rh Rh Rh Rh Rh Rh Rh Rh Rh Rh Rh Rh Rh Rh Rh Rh Rh Rh Rh Rh Rh Rh Rh Rh Rh Rh Rh Rh Rh Rh Rh Rh Rh Rh Rh Rh Rh Rh Rh Rh Rh Rh Rh Rh Rh Rh Rh Rh Rh Rh Rh Rh Rh Rh Rh Rh Rh Rh Rh Rh Rh Rh Rh Rh Rh Rh Rh Rh Rh Rh Rh Rh Rh Rh Rh Rh Rh Rh Rh Rh Rh Rh Rh Rh Rh Rh Rh Rh Rh Rh Rh Rh Rh Rh Rh Rh Rh Rh Rh Rh Rh Rh Rh Rh Rh Rh Rh Rh Rh Rh Rh Rh Rh Rh Mo", "lowest_form_A": [[1.34, 3.24, 0.0], [2.69, 1.21, 1.27], [2.69, 1.21, 26.48], [2.69, 7.7, 0.0], [4.03, 5.67, 1.27], [4.03, 5.67, 26.48], [4.03, 12.15, 0.0], [5.38, 10.12, 1.27], [5.38, 10.12, 26.48], [5.38, 7.7, 0.0], [6.72, 5.67, 1.27], [6.72, 5.67, 26.48], [6.72, 12.15, 0.0], [8.06, 10.12, 1.27], [8.06, 10.12, 26.48], [8.06, 7.7, 0.0], [9.41, 5.67, 1.27], [9.41, 5.67, 26.48], [9.41, 12.15, 0.0], [10.75, 10.12, 1.27], [10.75, 10.12, 26.48], [2.68, 3.65, 2.33], [1.34, 1.63, 3.51], [1.34, 4.05, 4.65], [2.68, 2.03, 5.8], [1.34, 0.0, 6.95], [1.34, 2.44, 8.1], [2.68, 0.41, 9.25], [2.67, 2.83, 10.4], [1.34, 0.83, 11.58], [2.71, 1.22, 13.85], [1.34, 3.27, 15.1], [1.34, 0.82, 16.18], [2.69, 2.83, 17.39], [2.69, 0.41, 18.51], [1.34, 2.43, 19.66], [1.34, 0.0, 20.8], [2.68, 2.03, 21.95], [1.34, 4.05, 23.1], [1.34, 1.63, 24.24], [2.68, 3.65, 25.42], [4.03, 8.11, 2.33], [2.69, 6.09, 3.51], [2.68, 8.51, 4.65], [4.03, 6.48, 5.8], [2.69, 4.46, 6.94], [2.69, 6.89, 8.1], [4.03, 4.87, 9.24], [4.06, 7.32, 10.39], [2.7, 5.27, 11.58], [2.72, 7.7, 12.6], [4.04, 5.69, 13.86], [2.69, 7.71, 15.13], [2.69, 5.26, 16.2], [4.04, 7.3, 17.35], [4.03, 4.86, 18.51], [2.7, 6.89, 19.64], [2.69, 4.46, 20.8], [4.03, 6.48, 21.95], [2.68, 8.51, 23.1], [2.69, 6.08, 24.24], [4.03, 8.1, 25.42], [5.37, 12.56, 2.33], [4.03, 10.54, 3.51], [4.03, 12.96, 4.65], [5.37, 10.94, 5.79], [4.03, 8.92, 6.95], [4.04, 11.35, 8.07], [5.37, 9.34, 9.26], [5.37, 11.76, 10.39], [4.05, 9.7, 11.57], [4.02, 12.16, 12.62], [5.38, 10.14, 13.87], [4.02, 12.17, 15.14], [4.03, 9.73, 16.18], [5.37, 11.74, 17.37], [5.37, 9.32, 18.51], [4.03, 11.35, 19.66], [4.03, 8.92, 20.8], [5.37, 10.94, 21.95], [4.03, 12.97, 23.1], [4.03, 10.54, 24.24], [5.37, 12.56, 25.42], [6.72, 8.11, 2.33], [5.38, 6.09, 3.51], [5.37, 8.51, 4.65], [6.71, 6.48, 5.79], [5.37, 4.46, 6.94], [5.37, 6.89, 8.1], [6.71, 4.88, 9.24], [6.7, 7.31, 10.39], [5.37, 5.31, 11.58], [6.7, 5.69, 13.87], [5.37, 7.72, 15.01], [5.37, 5.28, 16.16], [6.7, 7.3, 17.35], [6.71, 4.86, 18.51], [5.37, 6.89, 19.65], [5.37, 4.46, 20.8], [6.72, 6.48, 21.95], [5.37, 8.51, 23.1], [5.37, 6.08, 24.24], [6.72, 8.1, 25.42], [8.06, 12.56, 2.33], [6.72, 10.54, 3.51], [6.72, 12.96, 4.65], [8.06, 10.94, 5.8], [6.71, 8.92, 6.95], [6.72, 11.34, 8.09], [8.06, 9.32, 9.24], [8.05, 11.77, 10.36], [6.7, 9.71, 11.56], [6.75, 12.17, 12.61], [8.05, 10.12, 13.86], [6.73, 12.16, 15.14], [6.71, 9.73, 16.18], [8.06, 11.75, 17.38], [8.06, 9.32, 18.51], [6.72, 11.35, 19.66], [6.72, 8.92, 20.8], [8.06, 10.94, 21.95], [6.72, 12.97, 23.1], [6.72, 10.54, 24.24], [8.06, 12.56, 25.42], [9.4, 8.11, 2.33], [8.06, 6.09, 3.51], [8.06, 8.51, 4.65], [9.4, 6.49, 5.81], [8.06, 4.46, 6.94], [8.04, 6.89, 8.07], [9.4, 4.86, 9.24], [9.4, 7.29, 10.39], [8.04, 5.29, 11.55], [8.02, 7.7, 12.62], [9.38, 5.68, 13.86], [8.06, 7.71, 15.13], [8.06, 5.27, 16.2], [9.4, 7.29, 17.38], [9.4, 4.86, 18.51], [8.05, 6.89, 19.65], [8.06, 4.46, 20.8], [9.4, 6.48, 21.95], [8.06, 8.51, 23.1], [8.06, 6.09, 24.24], [9.4, 8.1, 25.42], [10.75, 12.56, 2.33], [9.41, 10.54, 3.51], [9.41, 12.97, 4.65], [10.75, 10.94, 5.81], [9.4, 8.91, 6.95], [9.41, 11.34, 8.09], [10.76, 9.31, 9.24], [10.76, 11.73, 10.37], [9.41, 9.71, 11.57], [9.41, 12.17, 12.6], [10.75, 10.13, 13.87], [9.4, 12.16, 15.14], [9.4, 9.72, 16.2], [10.75, 11.75, 17.37], [10.75, 9.32, 18.51], [9.41, 11.35, 19.66], [9.4, 8.91, 20.8], [10.75, 10.94, 21.95], [9.4, 12.97, 23.1], [9.4, 10.54, 24.24], [10.75, 12.56, 25.42], [1.31, 3.26, 12.61]], "top_of_the_easiest_route_A": [[1.34, 3.24, 0.0], [2.69, 1.21, 1.27], [2.69, 1.21, 26.48], [2.69, 7.7, 0.0], [4.03, 5.67, 1.27], [4.03, 5.67, 26.48], [4.03, 12.15, 0.0], [5.38, 10.12, 1.27], [5.38, 10.12, 26.48], [5.38, 7.7, 0.0], [6.72, 5.67, 1.27], [6.72, 5.67, 26.48], [6.72, 12.15, 0.0], [8.06, 10.12, 1.27], [8.06, 10.12, 26.48], [8.06, 7.7, 0.0], [9.41, 5.67, 1.27], [9.41, 5.67, 26.48], [9.41, 12.15, 0.0], [10.75, 10.12, 1.27], [10.75, 10.12, 26.48], [2.68, 3.66, 2.33], [1.34, 1.64, 3.51], [1.34, 4.07, 4.65], [2.68, 2.04, 5.79], [1.34, 0.03, 6.94], [1.32, 2.46, 8.08], [2.68, 0.47, 9.25], [2.67, 2.9, 10.42], [1.34, 0.9, 11.59], [2.67, 1.13, 13.92], [1.36, 3.22, 14.91], [1.35, 0.79, 16.18], [2.7, 2.8, 17.34], [2.7, 0.38, 18.5], [1.36, 2.41, 19.64], [1.35, -0.02, 20.8], [2.69, 2.01, 21.95], [1.35, 4.04, 23.1], [1.34, 1.62, 24.24], [2.69, 3.64, 25.42], [4.03, 8.11, 2.33], [2.68, 6.09, 3.51], [2.68, 8.52, 4.65], [4.02, 6.5, 5.8], [2.68, 4.48, 6.94], [2.68, 6.92, 8.09], [4.03, 4.9, 9.23], [4.02, 7.35, 10.37], [2.66, 5.35, 11.43], [2.67, 7.74, 12.6], [4.03, 5.61, 13.83], [2.71, 7.62, 15.14], [2.7, 5.2, 16.18], [4.04, 7.25, 17.37], [4.04, 4.83, 18.5], [2.7, 6.86, 19.66], [2.69, 4.44, 20.8], [4.04, 6.46, 21.95], [2.69, 8.5, 23.1], [2.69, 6.08, 24.24], [4.03, 8.1, 25.42], [5.37, 12.57, 2.33], [4.03, 10.55, 3.51], [4.03, 12.98, 4.65], [5.36, 10.96, 5.8], [4.02, 8.94, 6.95], [4.02, 11.38, 8.09], [5.36, 9.36, 9.25], [5.34, 11.78, 10.39], [4.01, 9.84, 11.61], [5.4, 10.12, 13.88], [4.09, 12.12, 15.05], [4.05, 9.69, 16.2], [5.4, 11.71, 17.4], [5.39, 9.29, 18.51], [4.03, 11.32, 19.64], [4.04, 8.89, 20.8], [5.37, 10.92, 21.95], [4.04, 12.95, 23.1], [4.03, 10.53, 24.24], [5.38, 12.56, 25.42], [6.71, 8.11, 2.33], [5.37, 6.1, 3.51], [5.37, 8.52, 4.65], [6.71, 6.5, 5.8], [5.37, 4.48, 6.94], [5.37, 6.92, 8.09], [6.71, 4.88, 9.24], [6.7, 7.31, 10.38], [5.35, 5.25, 11.56], [5.36, 7.73, 12.62], [6.71, 5.65, 13.86], [5.39, 7.69, 15.14], [5.38, 5.24, 16.19], [6.73, 7.26, 17.37], [6.73, 4.83, 18.51], [5.39, 6.86, 19.66], [5.38, 4.43, 20.8], [6.73, 6.46, 21.95], [5.38, 8.49, 23.1], [5.38, 6.07, 24.24], [6.72, 8.1, 25.42], [8.06, 12.57, 2.33], [6.71, 10.55, 3.51], [6.71, 12.98, 4.65], [8.05, 10.96, 5.8], [6.7, 8.94, 6.94], [6.7, 11.37, 8.09], [8.04, 9.34, 9.24], [8.05, 11.76, 10.38], [6.69, 9.75, 11.56], [6.69, 12.17, 12.61], [8.07, 10.11, 13.86], [6.73, 12.13, 15.14], [6.74, 9.7, 16.2], [8.08, 11.71, 17.37], [8.08, 9.29, 18.51], [6.73, 11.32, 19.67], [6.73, 8.89, 20.81], [8.06, 10.92, 21.95], [6.72, 12.95, 23.1], [6.72, 10.53, 24.24], [8.06, 12.56, 25.42], [9.4, 8.11, 2.33], [8.06, 6.1, 3.51], [8.05, 8.52, 4.65], [9.4, 6.5, 5.79], [8.06, 4.48, 6.94], [8.05, 6.91, 8.09], [9.4, 4.91, 9.24], [9.41, 7.33, 10.39], [8.06, 5.3, 11.55], [8.08, 7.72, 12.6], [9.38, 5.66, 13.87], [8.08, 7.67, 15.12], [8.08, 5.24, 16.2], [9.42, 7.26, 17.37], [9.42, 4.83, 18.51], [8.07, 6.86, 19.66], [8.07, 4.44, 20.81], [9.42, 6.47, 21.95], [8.07, 8.5, 23.1], [8.06, 6.08, 24.24], [9.41, 8.1, 25.42], [10.74, 12.57, 2.33], [9.4, 10.55, 3.51], [9.4, 12.98, 4.65], [10.74, 10.96, 5.8], [9.39, 8.94, 6.94], [9.39, 11.38, 8.08], [10.72, 9.36, 9.23], [10.72, 11.82, 10.36], [9.4, 9.73, 11.54], [9.4, 12.18, 12.61], [10.76, 10.09, 13.82], [9.42, 12.14, 15.14], [9.44, 9.68, 16.16], [10.76, 11.7, 17.37], [10.76, 9.29, 18.5], [9.42, 11.32, 19.66], [9.42, 8.89, 20.8], [10.76, 10.92, 21.95], [9.41, 12.95, 23.1], [9.41, 10.53, 24.24], [10.75, 12.56, 25.42], [2.94, 3.42, 12.88]]}, "run_times": ["search for forms and paths on the learned potential PET-MAD, 12 runs (107 to 168 atoms): 2 to 2,682 s each on 8 vCPUs (AMD EPYC, Intel Xeon).", "search for forms and paths on the learned potential PET-MAD, 2 runs (167 to 169 atoms): 590 to 8,569 s each on 16 vCPUs (AMD EPYC).", "force constants on the learned potential PET-MAD, from which DFT's optimiser starts, 10 runs (167 to 168 atoms): 61 to 334 s each on 8 vCPUs (AMD EPYC, Intel Xeon).", "r²SCAN relaxations of forms, paths and saddles in the DFT code, 11 runs (167 to 168 atoms): 19 to 92 s each on one H100.", "r²SCAN single point, with a search for lower electronic states, in the DFT code, 19 runs (107 to 168 atoms): 35 to 87 s each on one H100.", "PBEsol stresses of the perfect crystal, for its lattice, in the DFT code (1 atoms): 6 s on 16 vCPUs (AMD EPYC).", "PBEsol single point, with a search for lower electronic states, in the DFT code, 8 runs (167 to 168 atoms): 32 to 45 s each on one H100.", "RPBE stresses of the perfect crystal, for its lattice, in the DFT code (1 atoms): 5 s on 16 vCPUs (AMD EPYC).", "RPBE single point, with a search for lower electronic states, in the DFT code, 7 runs (167 to 168 atoms): 32 to 47 s each on one H100.", "r²SCAN single point, with a search for lower electronic states, in the DFT code, 2 runs (108 to 168 atoms): 39 to 84 s each on one H200.", "RPBE single point, with a search for lower electronic states, in the DFT code (168 atoms): 39 s on one H200.", "r²SCAN relaxations of forms, paths and saddles in the DFT code, 6 runs (107 to 108 atoms): 192 to 526 s each on 8 vCPUs (AMD EPYC, AMD EPYC 9755).", "PBEsol single point, with a search for lower electronic states, in the DFT code, 5 runs (107 to 108 atoms): 139 to 421 s each on 8 vCPUs (AMD EPYC, AMD EPYC 9755).", "RPBE single point, with a search for lower electronic states, in the DFT code, 5 runs (107 to 108 atoms): 259 to 477 s each on 8 vCPUs (AMD EPYC, AMD EPYC 9755, Intel Xeon 6975P-C)."]}